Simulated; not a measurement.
{"reaction": "Si(CH3)3(N(CH3)2) + CF3 → Si(CH3)3(N(CH2)(CH3)) + CHF3", "what": "Abstraction in the gas: CF3 takes H from C.", "about": "One reaction of two uncharged molecules in the gas. The first is a precursor for atomic layer or chemical vapour deposition, a fragment of one or the product of its earlier exchanges, and the other a co-reactant, etchant, by-product or radical that it may meet. Such reactions run where doses overlap, and are only analogues of those on a surface. The reaction was listed by rule, so the same pair may react faster in another way, and its molecules may never have been made. Each is taken as a monomer, though some, such as BH3 and many of Al's, dimerise. Formulas show which atoms are joined, and no multiple bonds.", "method": {"program": "PySCF 2.15.1, in Gaussian basis sets with density fitting. Elements beyond Kr have scalar-relativistic core potentials, and lighter ones no relativity.", "search": "The learned potential OrbMol-v2 searched each molecule's shapes, conformers and spins. It sought the path from random guesses with the bonds half made, and by drawing the free molecules together, and followed each saddle down on both sides. Isomers of one complex are taken to interconvert freely.", "structures": "The lowest few forms of each molecule and the lowest path's saddles were relaxed in ωB97X-D3(BJ), in def2-TZVP with def2-SVP on C and H. So were that path's intermediates, and the reactants' complex and the deepest one where the potential binds them by over 34 kJ/mol, in one whole spin. That functional also gave the harmonic vibrations (by finite differences), the dipoles, the Mayer bond orders and the Hirshfeld charges, whose free atoms are spherical, spin-restricted Hartree–Fock ones.", "energies": "Single points on those structures in def2-TZVPD, with no counterpoise correction. ωB97M-V is the main method, and each molecule has the spin that is lowest in it. Open shells are unrestricted, and so is a singlet saddle, pair's complex or molecule with a partly filled d shell, where ωB97X-D3(BJ) finds that lower. Those states were tested for stability only in that functional, from which the others start. The d⁰ molecules of Cr, Ru and Os were tested too, unless a doubt says otherwise, but are taken as open shells only where all four functionals prefer that by 8 kJ/mol or more, since exact exchange favours it. Other singlet molecules are restricted and untested. r²SCAN has no exact exchange, and usually puts barriers too low. Spin–orbit coupling is left out, but for the levels of free O, OH and halogen atoms, which are from separate first-order PBE0 runs in our DFT code.", "CCSD(T)": "On restricted Hartree–Fock orbitals with a frozen core, in def2-TZVPP, plus MP2's change on going to def2-QZVPP. It isn't extrapolated to a complete basis. Transition metals' outer s and p shells, and the d shells of Ga to Br and In to I, are correlated in these valence bases with no counterpoise correction, which overbinds their saddles and complexes (by up to 26 kJ/mol, or 39%, in a few tests in MP2).", "thermal_terms": "Ideal gases at 1 bar, of rigid rotors with unscaled harmonic vibrations, each in one conformer. The entropy of modes under about 100 cm⁻¹ is damped by Grimme's formula. All the methods share these terms.", "rates": "Transition-state theory from the free reactants over each saddle, with Eckart's tunnelling. That is in series with their meeting, as hard spheres 5 Å across, and with the products' parting, by detailed balance with such a meeting (or for a single product, with its falling apart at kT/h). They're forward rates, in the limit of high pressure, with any complex in a steady state. An error of 10 kJ/mol changes one eightfold at 300 °C. The shared entropies' error can be tenfold too, and isn't in the spread."}, "known_errors": ["Against measurements on small molecules, ωB97M-V missed three of our five marks. Its reaction enthalpies are off by 7 kJ/mol on average (8%) in 27 cases with no transition metal, which passed, and by 20 (24%) in 14 with one, which missed. Its 16 rates of abstraction are off threefold on average, which passed. Its 12 other rates are off twentyfold, and their changes between like cases by 106%, which missed. The worst are its only two of transition metals: Ti(NMe2)4 with NH3 is ten million times too slow, for no known reason, and Fe(CO)4 with H2, which changes spin, 20,000 times too fast. Its 20 activation energies are off by 7 kJ/mol (42%), which missed. In that order CCSD(T), which lacks that Ti case, is off by 6%, 16%, elevenfold, eightfold and 21%. Four more cases have no calculated rate. Nearly all the rates are of silanes and germanes, and none is of Mo, W, Ru, Rh or Ir, nor of an exchange between centres, a silylation, an addition to an oxo or a transfer of O.", "In 47 random cases with a rate, most of them small, a separate search from other random starts gave one over ten times higher in 1 (2%), by 300,000 times, and over ten times lower in 2.", "DFT refines only the potential's lowest saddle for a stage, unless that fails. "], "molecules": {"Si(CH3)3(N(CH3)2)": {"spin": "singlet", "reacting_bonds": ["C–H 1.10 Å, order 0.96"], "charges_e": ["C -0.07"], "dipole_D": 0.31, "symmetry_number": 1}, "CF3": {"spin": "doublet", "dipole_D": 0.29, "symmetry_number": 3}, "Si(CH3)3(N(CH2)(CH3))": {"spin": "doublet", "dipole_D": 1.08, "symmetry_number": 1}, "CHF3": {"spin": "singlet", "reacting_bonds": ["C–H 1.10 Å, order 0.99"], "charges_e": ["C +0.21"], "dipole_D": 1.66, "symmetry_number": 3}}, "reaction_enthalpy_at_298_K_kJ_mol": {"ωB97M-V": -68.0, "PW6B95-D3(BJ)": -64.0, "PBE0-D3(BJ)": -60.5, "r²SCAN-D4": -59.9, "CCSD(T)": -67.0, "range": "8.1 kJ/mol, 13% of their mean size", "signs": "agree"}, "of_which_zero_point_kJ_mol": -1.3, "reaction_entropy_at_298_K_J_mol_K": 5.3, "ωB97M-V_reaction_free_energy_at_1_bar_kJ_mol": {"100 °C": -70.0, "200 °C": -70.7, "300 °C": -71.5, "400 °C": -72.3}, "paths": [{"whole_spin": "doublet", "tries": 200, "path": "The lowest found. A lower one may exist.", "stages": [{"saddle_between": "the reactants' complex and the products' complex, by descents on the potential, whose saddle is like this one", "imaginary_mode_cm-1": "938i", "enthalpy_over_the_free_reactants_at_298_K_kJ_mol": {"ωB97M-V": 6.8, "PW6B95-D3(BJ)": -0.9, "PBE0-D3(BJ)": -4.2, "r²SCAN-D4": -11.5, "range": "18.3 kJ/mol, of values near zero", "signs": "differ"}, "of_which_zero_point_kJ_mol": -9.2, "entropy_at_298_K_J_mol_K": -162.2, "parting": ["C–H 1.22 Å, order 0.72"], "forming": ["C–H 1.58 Å, order 0.30"], "charge_on_the_first_reactants_atoms_e": 0.09, "spin_on_them": 0.4, "structure_Å": "C 0.00 0.00 0.00; H -0.54 0.73 -0.81; H -0.30 -1.01 -0.30; H 1.08 0.15 -0.18; N -0.39 0.32 1.32; C 0.21 1.54 1.84; H 1.31 1.47 1.82; H -0.09 1.70 2.89; H -0.09 2.43 1.26; Si -1.92 -0.20 2.01; C -2.50 -1.70 1.06; H -3.43 -2.08 1.52; H -1.76 -2.51 1.07; H -2.74 -1.45 0.01; C -3.19 1.17 1.89; H -3.39 1.44 0.84; H -2.85 2.08 2.41; H -4.14 0.86 2.35; C -1.65 -0.63 3.80; H -0.92 -1.45 3.91; H -1.28 0.22 4.39; H -2.60 -0.96 4.26; F -2.62 1.03 -1.91; C -1.45 1.65 -1.73; F -0.89 1.88 -2.93; F -1.66 2.83 -1.12"}]}], "rates": {"°C": [100, 200, 300, 400], "log10_rate_constant_cm3_per_molecule_and_s": {"ωB97M-V": [-15.8, -15.6, -15.4, -15.2], "PW6B95-D3(BJ)": [-14.9, -14.8, -14.8, -14.7], "PBE0-D3(BJ)": [-14.4, -14.5, -14.5, -14.5], "r²SCAN-D4": [-13.4, -13.7, -13.8, -13.9], "range": [2.4, 1.9, 1.6, 1.3]}, "ωB97M-V_log10_chance_per_collision": [-6.3, -6.1, -6.0, -5.9], "ωB97M-V_limited_at_300_°C_by": "a saddle", "ωB97M-V_tunnelling_factor_at_the_highest_saddle": [1.5, 1.3, 1.2, 1.2]}, "run_times": ["search over shapes, conformers and spins, with the learned potential OrbMol-v2, 4 runs (4 to 22 atoms): 11 to 74 s each on 4 vCPUs (AMD EPYC, Intel Xeon).", "ωB97X-D3(BJ) relaxations and vibrations, and single points in four functionals, in PySCF, 2 runs (21 to 22 atoms): 660 to 1,014 s each on 8 vCPUs (AMD EPYC).", "ωB97X-D3(BJ) relaxations and vibrations, and single points in four functionals, in PySCF, 2 runs (4 to 5 atoms): 54 to 77 s each on 4 vCPUs (AMD EPYC).", "search for a reaction's path, with the learned potential OrbMol-v2, 2 runs (26 atoms): 498 to 874 s each on 16 vCPUs (AMD EPYC, Intel Xeon).", "ωB97X-D3(BJ) saddle search and vibrations, and single points in four functionals, in PySCF (26 atoms): 2,516 s on 16 vCPUs (Intel Xeon).", "CCSD(T) in a triple-zeta basis, and MP2 in that and a quadruple-zeta one, in PySCF, 2 runs (21 to 22 atoms): 2,165 to 13,246 s each on 32 vCPUs (AMD EPYC).", "CCSD(T) in a triple-zeta basis, and MP2 in that and a quadruple-zeta one, in PySCF, 2 runs (4 to 5 atoms): 69 to 154 s each on 4 vCPUs (AMD EPYC)."]}